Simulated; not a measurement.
{"formula": "Mg6SnO8", "space_group": "Fm-3m", "property": "effective masses", "method": {"name": "r²SCAN without spin–orbit coupling or phonons, as the bare bands' conductivity masses, averaged over each edge's carriers at 300 K", "program": "The DFT code and BoltzTraP2 26.3.1", "known_error": "In our tests against HSE06 with spin–orbit coupling, r²SCAN's mean masses were 8% off for the electrons of 12 semiconductors and 13% off for the holes of nine, which were mostly too light."}, "notes": ["The distance to the next band is the least at one k-point, among the states within 0.1 eV of the edge.", "The remaining notes are on the crystal's structure and ground state.", "The gap in r²SCAN is typically 20 to 30% too narrow, by our tests."], "structure": {"cell": {"a": 8.537}, "sites": [["Mg", "24d", 0, 0.25, 0.25], ["Sn", "4a", 0, 0, 0], ["O", "8c", 0.25, 0.25, 0.25], ["O", "24e", 0.2391, 0, 0]], "relaxed_in": "r²SCAN", "starting_structure": "a guess, made by putting other elements into a known structure and scaling its cell"}, "values": {"electron_mass_mₑ": 0.37, "electron_density_of_states_mass_mₑ": 0.36, "effective_density_of_conduction_states_at_300_K_per_cm3": 5.5e+18, "conduction_bottom_at": "Γ", "distance_to_the_next_conduction_band_eV": 3.38, "hole_mass_mₑ": 2.4, "hole_density_of_states_mass_mₑ": 11, "effective_density_of_valence_states_at_300_K_per_cm3": 9.7e+20, "valence_top_at": "X", "distance_to_the_next_valence_band_eV": 0.0}, "ground_state": {"method": "r²SCAN", "program": "dft", "energy_above_hull_meV_per_atom": 64, "magnetic_order": "none"}, "notes_on_the_results": {"notes": ["The valence band comes within 0.02 eV of its top at Γ too."]}, "run_times": {"this_property": ["r²SCAN single point with band energies, 3 runs (15 atoms, 4×4×4 k-mesh): from 5 s (bands at 20 k-points) to 6 s (bands at 25 k-points) on 4 vCPUs (AMD EPYC), summing to 16 s.", "r²SCAN single point with band energies, 4 runs (15 atoms, 4×4×4 k-mesh): from 5 s to 13 s (both of those: bands at 320 k-points) on 16 vCPUs (AMD EPYC), summing to 31 s.", "BoltzTraP2, band interpolation and Boltzmann transport (15 atoms, 6 bands, 267 irreducible k-points): 13 s on 4 vCPUs (AMD EPYC).", "Together these used 10 vCPU-minutes."]}}